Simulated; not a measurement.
{"formula": "Sc2NTe", "space_group": "R-3m", "property": "Bader charges", "method": {"name": "r²SCAN, with Bader's analysis of the density", "program": "our DFT code", "known_error": "In our tests on over 100 crystals, our DFT code's and VASP's mean charges of an element differed by 0.01 e in the median, and by about 0.3 e at most, in perchlorates, where our DFT code's match a calculation with all the electrons."}, "notes": ["A Bader charge is not an oxidation state: in a salt it's usually smaller, and in an alloy it also counts how the atoms share the space.", "Our own script averages the atoms' charges, and gives any maximum of the density on a bond between two like atoms of a non-metal or metalloid to those atoms.", "Electrons between the atoms, as in an electride, count as an atom's unless the density has a maximum there.", "The values leave out spin–orbit coupling."], "structure": {"cell": {"a": 3.518, "c": 19.409}, "sites": [["Sc", "6c", 0, 0, 0.275], ["N", "3a", 0, 0, 0], ["Te", "3b", 0, 0, 0.5]], "relaxed_in": "r²SCAN", "starting_structure": "a guess, made by putting other elements into a known structure and scaling its cell"}, "values": {"mean_charges_e": {"Sc": 1.63, "N": -2.04, "Te": -1.22}, "mean_basin_volumes_Å3": {"Sc": 10.7, "N": 16.9, "Te": 31.1}}, "ground_state": {"method": "r²SCAN", "program": "our DFT code", "energy_above_hull_meV_per_atom": 268, "magnetic_order": "none"}, "run_times": {"this_property": ["Our DFT code, r²SCAN single point with Bader charges (4 atoms, 3,200 k-points): 11 s on 4 vCPUs (AMD EPYC)."]}}